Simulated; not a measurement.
{"formula": "La5Al2Ge2", "space_group": "Cmce", "property": "magnetic ground state among collinear orders", "method": {"name": "r²SCAN", "program": "dft", "known_error": "On metals with no moment on V to Ni or in an f shell in our tests, it told rightly whether a magnet has a net moment or is an antiferromagnet in 4 of 7, gave moments to 7 of 18 that have no magnetic order, and made weak magnets' moments several times too large. Its competing phases and elements may have used any of our builds. Put on one zero, their energies agreed within 0.13 meV per atom in nine of ten, but about one magnetic run in fifty ended in another state."}, "structure": {"cell": {"a": 16.199, "b": 8.165, "c": 8.258}, "sites": [["La", "4a", 0, 0, 0], ["La", "16g", 0.1485, 0.1735, 0.331], ["Al", "8f", 0, 0.1118, 0.6124], ["Ge", "8d", 0.1982, 0, 0]], "relaxed_in": "r²SCAN", "starting_structure": "a guess, made by putting other elements into a known structure and scaling its cell"}, "values": {"magnetic_order": "none", "kind_of_order_is_decided_in_this_method": true, "net_moment_μB_per_formula_unit": 0.0}, "ground_state": {"method": "r²SCAN", "program": "dft", "energy_above_hull_meV_per_atom": 66}, "notes_on_the_results": {"notes": ["No lower state came from starting with parallel spins."]}}